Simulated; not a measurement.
{"formula": "Y8AuIn3", "space_group": "P6_3mc", "property": "orbital make-up of the electronic states", "method": {"name": "r²SCAN, with Löwdin's projections of the states", "program": "our DFT code", "known_error": "In our tests on 61 crystals, our DFT code and VASP agreed within 0.05 eV on a centre and 1 point on a share nine times in ten, but another choice of orbitals often changes a share by 10 to 60% of itself, and typically moves a centre by 0.1 eV, or by 0.3 for an early metal's d and 0.7 for a metal's p."}, "notes": ["Our DFT code projects the states on free atoms' orbitals, made orthogonal by Löwdin's method, and our own script averages over energy, so counts and shares are approximate.", "A shell's centre is the mean energy of the middle 80% of its filled states, over all its element's atoms, and its marks are the means around their 10% and 90% points. Its count includes its share of the bonds, so a formally empty shell has one too.", "Energies are from the Fermi level, and states are counted down to −12 eV, or −17 for Y 4d, In 5s and In 5p. A shell may have gaps between its marks, so its centre is a mean and needn't be a level. Weight in a distant band can pull a mark far out, and the centre too.", "Densities of states are of both spins, and are converged to about 5%, except beside narrow peaks and in dips. Those at the Fermi level are averaged over about 0.1 eV, so beside a steep edge they take in its tail.", "The rest of the states lies in shells that aren't named, such as most elements' outer s, or in no orbital, as between the atoms. Most metals' empty p shells aren't projected on, so their neighbours' counts and shares take in part of that weight.", "The d shell of Y is wide enough to take in part of the neighbours' states, so its weight in the filled states and at the Fermi level can be too high.", "These states are calculated without spin–orbit coupling, which would split Au 5d and In 5p.", "The remaining notes are on the crystal's structure and ground state.", "r²SCAN can give a metal moments that are too large, or that the real one lacks, and can choose the wrong order."], "values": {"filled_shells": {"Y 4d": {"electrons_per_atom": 2.0, "centre_eV": -1.71, "lower_mark_eV": -4.9, "upper_mark_eV": -0.4}, "Au 5d": {"electrons_per_atom": 9.5, "centre_eV": -5.31, "lower_mark_eV": -5.4, "upper_mark_eV": -5.2}, "In 5s": {"electrons_per_atom": 1.2, "centre_eV": -5.91, "lower_mark_eV": -6.7, "upper_mark_eV": -4.2}, "In 5p": {"electrons_per_atom": 2.6, "centre_eV": -1.87, "lower_mark_eV": -3.3, "upper_mark_eV": -0.8}}, "states_at_the_fermi_level_per_eV_per_atom": 0.76, "mean_states_per_eV_per_atom_in_ranges_from_the_fermi_level": {"−1.5 to 0 eV": 0.75, "−0.3 to 0 eV": 0.5, "0 to 0.3 eV": 1.06, "0 to 1.5 eV": 1.12}, "shares_at_the_fermi_level_percent": {"Y 4d": 83, "In 5p": 8, "Au 5d": 2, "In 5s": 1, "the rest": 7}, "states_at_the_fermi_level_per_eV_per_atom_of_its_element": {"Y 4d": 0.94, "Au 5d": 0.15, "In 5s": 0.016, "In 5p": 0.24}}, "structure": {"cell": {"a": 10.61, "c": 6.925}, "sites": [["Y", "2a", 0, 0, 0], ["Y", "2b", "1/3", "2/3", 0.1225], ["Y", "6c", 0.1717, 0.8283, 0.764], ["Y", "6c", 0.4743, 0.5257, 0.4799], ["Au", "2b", "1/3", "2/3", 0.7137], ["In", "6c", 0.1652, 0.8348, 0.241]], "relaxed_in": "r²SCAN", "starting_structure": "a guess, made by putting other elements into another crystal's structure, and relaxing or resizing it with learned potentials"}, "ground_state": {"method": "r²SCAN", "program": "our DFT code", "energy_above_hull_meV_per_atom": 3, "magnetic_order": "antiferromagnetic"}, "notes_on_the_results": {"notes": ["Within 1.5 eV of the Fermi level the density of states, per eV and atom and averaged over about 0.1 eV, is highest (1.33) at +0.70 eV. Within 1.5 eV of the Fermi level it is lowest (0.24) at −0.40 eV."]}, "run_times": {"this_property": ["Our DFT code, r²SCAN single point with density of states (48 atoms, 60 k-points, 280-point k-mesh for the density of states, spin-polarised): 87 min on 16 vCPUs (Intel Xeon)."]}}